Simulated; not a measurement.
{"series": "Wet etching by HF with H₃O⁺, with 3 further water molecules: M(OH)₂–OM(OH)₂", "what_changes": "the element M", "about": "These values are gathered from the members' own records, and the series may have further members that aren't given here. A pair of members is compared in the methods that have both. The methods disagree on it if two put it in opposite orders, each by more than any stated margin, and it's otherwise too close to tell if one is within that margin. Signs are counted likewise. A percentage is null where the mean size is within the margin. Agreement between methods doesn't show that they're right.", "quantities": [{"quantity": "the free-energy barrier at 25 °C, in kJ/mol, as the largest rise from the separate reactants, their complex or an intermediate", "methods_and_checks": ["Each cluster is a free molecule, whose name gives the bond that breaks after a dash, or as atoms 1 and 2 of its SMILES, and one step's rate isn't a film's etch rate. The functionals' values are def2-TZVPD single points by PySCF 2.15.1, in SMD water unless another continuum is named, on B3LYP-D4's structures, which a learned potential proposed, and with B3LYP-D4's vibrations. Any CCSD(T) is Psi4 1.11's DLPNO, with MP2's correction to the basis limit and ωB97M-V's solvation. The separate reactants are the cluster alone, and the etchant with its waters, each at 1 mol/L but for water, which is pure. Every method's barrier is along the path whose top is the lowest found by ωB97M-V, though it may start from a minimum beside that path, and every method's highest free energy is on that same path, which needn't be the lowest by the other methods. These calculations missed their check against measurements. ωB97M-V's barriers are 13 kJ/mol (17%) off on average for molecules in water, and order 49 of 53 clearly different pairs rightly, but its differences are about as far off as the measured ones are large. Against films' etch rates it's 27 kJ/mol (30%) off for Si, Ge and their compounds, and 44 (54%) too low for metals' oxides. It orders only 24 of 35 clear pairs of films rightly, and wrongly makes nitride faster than silica in dilute HF, and Ge slower than Si in H₂O₂.", "The etchant's parts start together, and the cost of bringing them together from a dilute bath is left out."], "members": [{"member": "As(OH)₂–OAs(OH)₂", "note": "Direct. Its zero leaves out the coming together of HF and H₃O⁺ from a dilute bath, whose free energy is +21 kJ/mol by ωB97M-V at 1 mol/L, from three waters round each.", "ωB97M-V": 51.2, "PBE0-D3(BJ)": 53.4, "r²SCAN-D4": 50.3, "LC-ωPBE-D3(BJ)": 58.1, "ωB97M-V in C-PCM": 57.6}, {"member": "Sb(OH)₂–OSb(OH)₂", "note": "Associative. Its zero leaves out the coming together of HF and H₃O⁺ from a dilute bath, whose free energy is +21 kJ/mol by ωB97M-V at 1 mol/L, from three waters round each. Its record lists a doubt.", "ωB97M-V": 18.2, "PBE0-D3(BJ)": 18.5, "r²SCAN-D4": 23.6, "LC-ωPBE-D3(BJ)": 19.7, "ωB97M-V in C-PCM": 47.7}], "agreement": {"margin": 4.0, "all methods": {"on_each_member's_sign": {"agree": 2, "disagree": 0}, "on_each_pair's_order": {"agree": 1, "disagree": 0}}, "PBE0-D3(BJ) against ωB97M-V": {"on_each_member's_sign": {"agree": 2, "disagree": 0}, "on_each_pair's_order": {"agree": 1, "disagree": 0}, "mean_difference": 1.25, "mean_absolute_difference_as_percent_of_the_mean_size": 3.6, "mean_absolute_difference_in_changes_between_members_as_percent_of_their_mean_size": 5.8}, "r²SCAN-D4 against ωB97M-V": {"on_each_member's_sign": {"agree": 2, "disagree": 0}, "on_each_pair's_order": {"agree": 1, "disagree": 0}, "mean_difference": 2.25, "mean_absolute_difference_as_percent_of_the_mean_size": 9.1, "mean_absolute_difference_in_changes_between_members_as_percent_of_their_mean_size": 19.1}, "LC-ωPBE-D3(BJ) against ωB97M-V": {"on_each_member's_sign": {"agree": 2, "disagree": 0}, "on_each_pair's_order": {"agree": 1, "disagree": 0}, "mean_difference": 4.2, "mean_absolute_difference_as_percent_of_the_mean_size": 12.1, "mean_absolute_difference_in_changes_between_members_as_percent_of_their_mean_size": 16.4}, "ωB97M-V in C-PCM against ωB97M-V": {"on_each_member's_sign": {"agree": 2, "disagree": 0}, "on_each_pair's_order": {"agree": 1, "disagree": 0}, "mean_difference": 18.0, "mean_absolute_difference_as_percent_of_the_mean_size": 51.7, "mean_absolute_difference_in_changes_between_members_as_percent_of_their_mean_size": 70.0}}}, {"quantity": "the path's highest free energy above the separate reactants at 25 °C, in kJ/mol", "methods_and_checks": ["Each cluster is a free molecule, whose name gives the bond that breaks after a dash, or as atoms 1 and 2 of its SMILES, and one step's rate isn't a film's etch rate. The functionals' values are def2-TZVPD single points by PySCF 2.15.1, in SMD water unless another continuum is named, on B3LYP-D4's structures, which a learned potential proposed, and with B3LYP-D4's vibrations. Any CCSD(T) is Psi4 1.11's DLPNO, with MP2's correction to the basis limit and ωB97M-V's solvation. The separate reactants are the cluster alone, and the etchant with its waters, each at 1 mol/L but for water, which is pure. Every method's barrier is along the path whose top is the lowest found by ωB97M-V, though it may start from a minimum beside that path, and every method's highest free energy is on that same path, which needn't be the lowest by the other methods. These calculations missed their check against measurements. ωB97M-V's barriers are 13 kJ/mol (17%) off on average for molecules in water, and order 49 of 53 clearly different pairs rightly, but its differences are about as far off as the measured ones are large. Against films' etch rates it's 27 kJ/mol (30%) off for Si, Ge and their compounds, and 44 (54%) too low for metals' oxides. It orders only 24 of 35 clear pairs of films rightly, and wrongly makes nitride faster than silica in dilute HF, and Ge slower than Si in H₂O₂.", "The etchant's parts start together, and the cost of bringing them together from a dilute bath is left out."], "members": [{"member": "As(OH)₂–OAs(OH)₂", "ωB97M-V": 51.2, "PBE0-D3(BJ)": 53.4, "r²SCAN-D4": 50.3, "LC-ωPBE-D3(BJ)": 58.1, "ωB97M-V in C-PCM": 57.6}, {"member": "Sb(OH)₂–OSb(OH)₂", "ωB97M-V": 18.2, "PBE0-D3(BJ)": 18.4, "r²SCAN-D4": 23.6, "LC-ωPBE-D3(BJ)": 19.7, "ωB97M-V in C-PCM": 47.7}], "agreement": {"margin": 4.0, "all methods": {"on_each_member's_sign": {"agree": 2, "disagree": 0}, "on_each_pair's_order": {"agree": 1, "disagree": 0}}, "PBE0-D3(BJ) against ωB97M-V": {"on_each_member's_sign": {"agree": 2, "disagree": 0}, "on_each_pair's_order": {"agree": 1, "disagree": 0}, "mean_difference": 1.2, "mean_absolute_difference_as_percent_of_the_mean_size": 3.5, "mean_absolute_difference_in_changes_between_members_as_percent_of_their_mean_size": 6.1}, "r²SCAN-D4 against ωB97M-V": {"on_each_member's_sign": {"agree": 2, "disagree": 0}, "on_each_pair's_order": {"agree": 1, "disagree": 0}, "mean_difference": 2.25, "mean_absolute_difference_as_percent_of_the_mean_size": 9.1, "mean_absolute_difference_in_changes_between_members_as_percent_of_their_mean_size": 19.1}, "LC-ωPBE-D3(BJ) against ωB97M-V": {"on_each_member's_sign": {"agree": 2, "disagree": 0}, "on_each_pair's_order": {"agree": 1, "disagree": 0}, "mean_difference": 4.2, "mean_absolute_difference_as_percent_of_the_mean_size": 12.1, "mean_absolute_difference_in_changes_between_members_as_percent_of_their_mean_size": 16.4}, "ωB97M-V in C-PCM against ωB97M-V": {"on_each_member's_sign": {"agree": 2, "disagree": 0}, "on_each_pair's_order": {"agree": 1, "disagree": 0}, "mean_difference": 18.0, "mean_absolute_difference_as_percent_of_the_mean_size": 51.7, "mean_absolute_difference_in_changes_between_members_as_percent_of_their_mean_size": 70.0}}}]}